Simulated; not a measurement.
{"material": "P-3c1 Mg₄Ta₂O₉(0001) on Fd-3m C(111)", "family": "junctions of semiconductors and insulators", "design": {"substrate": "C", "film": "Mg4Ta2O9", "fit": 1}, "method": "One abrupt interface between two stoichiometric slabs in vacuum, at 0 K, with the film strained to the substrate. Indices are on the axes of each space group's standard setting. Each crystal was relaxed beforehand in r²SCAN+rVV10 in VASP. The learned potential PET-MAD ranked its faces and endings, and with D3 chose the arrangement, and but for magnetic metals and some other magnets set the film's thinning and inner displacements and each slab's far face, which DFT holds as they are. r²SCAN+rVV10 in our DFT code (PAW, 480 eV, dipole correction) relaxed up to 6 Å on each side of the interface, and the same atoms of each slab alone, for up to three pairs of endings. The values are those of the pair with the highest work of separation less the cost of its two cuts, which is the potential's less what the bare slabs gain in DFT. That pair's bare substrate is then looked up in a table, made once beforehand, of the slabs that this library's calculations relaxed for the same cut of that face. The lowest in the same cell and on the same k-mesh is taken, unless one on another mesh, or in a smaller cell that tiles this one, is clearly lower. Any with more paired anions is passed over. Here that gives none that is over 0.05 J/m² lower than the search's own. The bare film is the search's own, and may not be its lowest. The film is then joined to the relaxed bare substrate again, as it is wherever under 0.5 J/m² of work is left, or under 1.1 where only the bare slab has rebuilt diamond's (111) face. On that build the new cell ends 1.66 J/m² below the first, so it's reported, and its positions from the learned potential are that placing's. The single points of both bare slabs are then that build's too, as are the bulk runs that line the slabs up. HSE06's edges are from an earlier build, and keep the places that they have there against the middle of r²SCAN+rVV10's gap. Band edges are those of the unstrained bulk crystals in HSE06, plus any spin–orbit shift, lined up by the atoms' potentials in each slab's middle, and followed to the interface along any field there. The spin–orbit shifts of Mg₄Ta₂O₉ are from r²SCAN in VASP.", "check_against_measurements": {"summary": "The valence offsets were compared with published measurements on 103 pairs, whatever face was measured, and the conduction offsets on 40, many of them derived from measured gaps. They were 0.91 and 0.93 eV off (root mean square). Half of the valence offsets were within 0.38 eV, but 19 missed by over 1 eV, and the worst by 3.9 eV. Sorted afterwards, those with a face that is said to be made neutral by a partly filled plane, or with a warning of a field, did no better than predicting no change, and those with a gap of over 6 eV were about 1.2 eV off. The work and the dipole are unchecked. About a fifth of the library was added after this comparison: most of its magnets, ordered alloys and semimetals, every crystal of over 24 atoms, and those with Pr, Nd or a noble gas.", "properties": {"valence offset": {"bar": "missed, with a mean error in a change of 0.92 eV, against a bar of 0.35 and 1.76 for predicting no change", "least_change_taken_as_resolved": "0.95 eV"}, "conduction offset": {"bar": "missed, with a mean error in a change of 0.70 eV, against a bar of 0.35 and 1.42 for predicting no change", "least_change_taken_as_resolved": "0.95 eV"}}}, "known_limit": "Our DFT code often warns that a k-mesh, which is shifted off Γ, lacks the crystal's symmetry. For 107 bulk crystals with that warning, the HSE06 gaps were within 0.1 eV of VASP's. Its effect on the slabs is untested.", "warnings": ["Only those faces of Mg₄Ta₂O₉ that have small cells were tried, so it may have one of lower energy.", "Nothing tests how far the two crystals would react in time, or whether this interface could be grown. Other faces, endings or oxygen contents can give very different values."], "caution": "Some of these results are doubtful; see the notes after them.", "substrate": {"formula": "C", "space_group": "Fd-3m", "lattice_lengths_A": [3.559, 3.559, 3.559], "face": "(111)", "cells_in_the_ending": 1, "outer_planes_before_relaxing": "C, C at 0.5 Å, C at 2.1 Å, C at 2.6 Å", "hse06_gap_eV": 5.3, "r2scan_rvv10_gap_without_spin_orbit_coupling_eV": 4.33, "spin_orbit_coupling_included": false, "bare_ionisation_energy_eV": 6.29, "bare_electron_affinity_eV": 0.99}, "film": {"formula": "Mg4Ta2O9", "space_group": "P-3c1", "lattice_lengths_A": [5.135, 5.135, 13.96], "face": "(0001)", "cells_in_the_ending": 1, "outer_planes_before_relaxing": "Mg, O₃ at 1.0 Å, Ta at 1.8 Å, Mg at 2.4 Å", "on_the_relaxed_bare_face": "each element's outermost atom lies at a depth of 0.0 Å for Mg, 0.4 Å for O and 1.3 Å for Ta", "note": "The lattice lengths are the unstrained crystal's, and the bare levels the strained film's.", "hse06_gap_eV": 5.89, "r2scan_rvv10_gap_without_spin_orbit_coupling_eV": 4.82, "spin_orbit_coupling_included": true, "bare_ionisation_energy_eV": 5.97, "bare_electron_affinity_eV": 0.08}, "fit": "1 cell of Mg₄Ta₂O₉(0001) on 4 of C(111), with [2-1-10] along [10-1], in 21.9 Å² and 105 atoms; the film is strained by −2.0% and −2.0% in the plane and +1.5% along its normal", "values": {"valence_offset_eV": null, "conduction_offset_eV": null, "work_of_separation_J_per_m2": 0.54, "shortest_distance_across_A": 2.55, "interface_dipole_eV": null, "alignment": null}, "standard_errors": {}, "definitions": {"valence_offset_eV": "The film's valence edge less the substrate's.", "conduction_offset_eV": "The film's conduction edge less the substrate's.", "work_of_separation_J_per_m2": "The energy to part the interface into two relaxed slabs, with the film still strained.", "shortest_distance_across_A": "The shortest distance between an atom of the substrate and one of the film.", "interface_dipole_eV": "How far joining raises the film's levels against the substrate's, from where a common vacuum level puts them."}, "search": ["the learned potential PET-MAD, with D3's dispersion, relaxed 32 placings, and has a work of separation of −0.49 J/m² for the first joined cell, against its own bare slabs", "C ends, before relaxing and in one cell of its face, in C, C at 0.5 Å, C at 2.1 Å, C at 2.6 Å", "Mg₄Ta₂O₉ ends, before relaxing and in one cell of its face, in Mg, O₃ at 1.0 Å, Ta at 1.8 Å, Mg at 2.4 Å", "the far face of C, away from the interface, is capped with hydrogen, which the count of atoms includes"], "other_endings": [], "bonding": "shortest distance across 2.55 Å (Mg–C, the film's atom first); contacts within 1.17 times their covalent radii and 0.7 Å of both atoms' shortest: none", "structure": {"cell_A": [[5.033, 0.0, 0.0], [-2.516, 4.359, 0.0], [0.0, 0.0, 50.4]], "symbols": "C C C C C C C C C C C C C C H C C C C C C C C C C C C C C H C C C C C C C C C C C C C C H C C C C C C C C C C C C C C H Mg O O O Ta Mg O O O Mg Ta O O O Mg Mg O O O Ta Mg O O O Mg Ta O O O Mg Mg O O O Ta Mg O O O Mg Ta O O O Mg", "substrate_atoms": 60, "positions_from_the_learned_potential_A": [[1.26, 0.73, 8.13], [0.0, 1.45, 8.61], [0.0, 1.45, 10.15], [-2.52, 4.36, 10.67], [0.0, 0.0, 12.2], [1.26, 0.73, 12.72], [1.26, 0.73, 14.26], [0.0, 1.45, 14.77], [0.0, 1.45, 16.31], [0.0, 0.0, 16.83], [-0.0, 0.0, 18.47], [1.26, 0.78, 18.91], [1.25, 1.34, 20.43], [-0.0, 2.25, 20.43], [1.26, 0.73, 7.03], [0.0, 2.91, 8.13], [-1.26, 3.63, 8.61], [-1.26, 3.63, 10.15], [-1.26, 2.18, 10.67], [-1.26, 2.18, 12.2], [0.0, 2.91, 12.72], [0.0, 2.91, 14.26], [-1.26, 3.63, 14.77], [-1.26, 3.63, 16.31], [-1.26, 2.18, 16.83], [-1.26, 2.18, 18.31], [-0.0, 2.83, 18.89], [-0.0, 3.63, 21.12], [-1.26, 4.32, 21.13], [0.0, 2.91, 7.03], [3.78, 0.73, 8.13], [2.52, 1.45, 8.61], [2.52, 1.45, 10.15], [0.0, 4.36, 10.67], [2.52, 0.0, 12.2], [3.77, 0.73, 12.72], [3.77, 0.73, 14.26], [2.52, 1.45, 14.77], [2.52, 1.45, 16.31], [2.52, 0.0, 16.83], [2.52, 0.0, 18.47], [3.77, 0.78, 18.91], [3.77, 1.34, 20.43], [2.51, 2.25, 20.42], [3.78, 0.73, 7.03], [2.52, 2.91, 8.13], [1.26, 3.63, 8.61], [1.26, 3.63, 10.15], [1.26, 2.18, 10.67], [1.26, 2.18, 12.2], [2.52, 2.91, 12.72], [2.52, 2.91, 14.26], [1.26, 3.63, 14.77], [1.26, 3.63, 16.31], [1.26, 2.18, 16.83], [1.26, 2.18, 18.31], [2.52, 2.83, 18.88], [2.51, 3.63, 21.12], [1.25, 4.32, 21.12], [2.52, 2.91, 7.03], [-0.41, 2.36, 43.37], [0.46, 0.78, 42.91], [2.82, 2.41, 42.91], [0.53, 3.9, 42.91], [2.11, 0.91, 42.05], [2.11, 3.81, 41.52], [3.59, 0.91, 40.56], [1.37, 2.19, 40.56], [-1.15, 3.98, 40.56], [-0.41, 2.36, 39.67], [2.11, 0.91, 39.06], [0.34, 3.75, 38.21], [3.05, 2.31, 38.21], [0.42, 1.02, 38.21], [2.11, 3.81, 37.22], [-0.41, 2.36, 36.81], [1.36, 2.43, 35.82], [-1.35, 3.86, 35.82], [3.8, 0.79, 35.82], [2.11, 0.91, 34.98], [2.11, 3.81, 34.34], [0.64, 0.9, 33.47], [0.33, 4.0, 33.47], [2.83, 2.18, 33.47], [-0.41, 2.36, 32.62], [2.11, 0.91, 31.97], [3.8, 1.03, 31.13], [-1.14, 3.74, 31.13], [1.15, 2.3, 31.13], [2.11, 3.81, 30.15], [-0.41, 2.36, 29.72], [0.42, 0.78, 28.74], [2.84, 2.43, 28.74], [0.54, 3.87, 28.74], [2.11, 0.91, 27.9], [2.11, 3.81, 27.28], [3.6, 0.91, 26.39], [1.36, 2.19, 26.39], [-1.15, 3.98, 26.39], [-0.41, 2.36, 25.41], [2.11, 0.91, 24.91], [0.3, 3.77, 24.04], [3.05, 2.27, 24.04], [0.46, 1.04, 24.04], [2.11, 3.81, 23.62]], "relaxed_positions_A": [[1.26, 0.73, 8.13], [0.0, 1.45, 8.61], [0.0, 1.45, 10.15], [-2.52, 4.36, 10.67], [0.0, 0.0, 12.2], [1.26, 0.73, 12.72], [1.26, 0.73, 14.26], [0.0, 1.45, 14.77], [0.0, 1.45, 16.31], [0.0, 0.0, 16.83], [-0.0, 0.0, 18.47], [1.25, 0.78, 18.91], [1.26, 1.34, 20.43], [-0.0, 2.25, 20.42], [1.26, 0.73, 7.03], [0.0, 2.91, 8.13], [-1.26, 3.63, 8.61], [-1.26, 3.63, 10.15], [-1.26, 2.18, 10.67], [-1.26, 2.18, 12.2], [0.0, 2.91, 12.72], [0.0, 2.91, 14.26], [-1.26, 3.63, 14.77], [-1.26, 3.63, 16.31], [-1.26, 2.18, 16.83], [-1.26, 2.18, 18.31], [-0.0, 2.83, 18.88], [-0.0, 3.63, 21.11], [-1.24, 4.32, 21.12], [0.0, 2.91, 7.03], [3.78, 0.73, 8.13], [2.52, 1.45, 8.61], [2.52, 1.45, 10.15], [0.0, 4.36, 10.67], [2.52, 0.0, 12.2], [3.77, 0.73, 12.72], [3.77, 0.73, 14.26], [2.52, 1.45, 14.77], [2.52, 1.45, 16.31], [2.52, 0.0, 16.83], [2.51, 0.0, 18.47], [3.77, 0.78, 18.9], [3.77, 1.34, 20.43], [2.51, 2.25, 20.42], [3.78, 0.73, 7.03], [2.52, 2.91, 8.13], [1.26, 3.63, 8.61], [1.26, 3.63, 10.15], [1.26, 2.18, 10.67], [1.26, 2.18, 12.2], [2.52, 2.91, 12.72], [2.52, 2.91, 14.26], [1.26, 3.63, 14.77], [1.26, 3.63, 16.31], [1.26, 2.18, 16.83], [1.26, 2.17, 18.31], [2.51, 2.83, 18.88], [2.52, 3.63, 21.11], [1.26, 4.32, 21.11], [2.52, 2.91, 7.03], [-0.39, 2.37, 43.42], [0.48, 0.79, 42.95], [2.84, 2.42, 42.95], [0.56, 3.91, 42.96], [2.13, 0.92, 42.09], [2.13, 3.82, 41.57], [3.61, 0.92, 40.6], [1.39, 2.2, 40.6], [-1.13, 3.99, 40.6], [-0.39, 2.37, 39.71], [2.13, 0.92, 39.1], [0.36, 3.75, 38.26], [3.07, 2.32, 38.25], [0.44, 1.03, 38.26], [2.13, 3.82, 37.27], [-0.39, 2.37, 36.85], [1.38, 2.43, 35.87], [-1.33, 3.87, 35.87], [3.82, 0.8, 35.86], [2.13, 0.92, 35.02], [2.13, 3.82, 34.39], [0.66, 0.91, 33.52], [0.35, 4.01, 33.52], [2.86, 2.19, 33.52], [-0.39, 2.37, 32.66], [2.13, 0.92, 32.01], [3.82, 1.04, 31.17], [-1.12, 3.75, 31.17], [1.18, 2.31, 31.17], [2.13, 3.82, 30.19], [-0.39, 2.37, 29.76], [0.44, 0.79, 28.79], [2.86, 2.44, 28.79], [0.57, 3.87, 28.79], [2.13, 0.91, 27.94], [2.13, 3.82, 27.32], [3.63, 0.93, 26.44], [1.39, 2.2, 26.43], [-1.13, 3.99, 26.44], [-0.38, 2.37, 25.46], [2.14, 0.92, 24.95], [0.35, 3.77, 24.13], [3.09, 2.26, 24.05], [0.5, 1.05, 24.06], [2.15, 3.82, 23.63]], "largest_force_eV_per_A": 0.159}, "notes_on_the_results": {"warnings": ["Alone, the slab of C has states deep in its gap, as a face that isn't fully reconstructed does. Its bare levels, the dipole and the work may therefore be far from a real surface's, and so may the line-up where the crystals hardly bond.", "The comparison with measurements had each search's own bare slabs and joined cell, so it doesn't test a work that is found this way."], "why_null": "Values of valence_offset_eV, conduction_offset_eV, interface_dipole_eV and alignment that aren't known to be sound are left out."}, "run_times": ["structure search with the learned potential PET-MAD and D3 (105 atoms): 431 s on 16 vCPUs (Intel Xeon).", "r²SCAN+rVV10 potentials and edges of a bulk crystal in our DFT code, 2 runs (2 to 30 atoms): 7 to 8 s each on 16 vCPUs (AMD EPYC).", "HSE06 band edges of a bulk crystal in our DFT code (2 atoms): 4 s on 16 vCPUs (AMD EPYC).", "HSE06 band edges of a bulk crystal in our DFT code (30 atoms): 26 s on 60 vCPUs (AMD EPYC).", "r²SCAN+rVV10 relaxation of a slab in our DFT code, 4 runs (45 to 105 atoms): 85 to 583 s each on 16 vCPUs (AMD EPYC, Intel Xeon).", "r²SCAN+rVV10 single point of a slab in our DFT code, 3 runs (45 to 105 atoms): 30 to 74 s each on 16 vCPUs (AMD EPYC).", "r²SCAN+rVV10 single point of a slab in our DFT code, 2 runs (105 atoms): 69 to 196 s each on 16 vCPUs (AMD EPYC, Intel Xeon).", "r²SCAN+rVV10 single point of a slab in our DFT code, 2 runs (45 to 60 atoms): 21 to 36 s each on 8 vCPUs (AMD EPYC).", "potentials and band edges of a bulk crystal in our DFT code, in r²SCAN+rVV10, 2 runs (2 to 30 atoms): 4 to 5 s each on 16 vCPUs (AMD EPYC, Intel Xeon).", "search of a film's placings with the learned potential PET-MAD and D3 (105 atoms): 65 s on 16 vCPUs (Intel Xeon).", "r²SCAN+rVV10 relaxation of a slab in our DFT code (105 atoms): 386 s on 16 vCPUs (Intel Xeon).", "HSE06 band edges of C, at listed points and over the zone, in our DFT code (2 atoms): 6 s on 16 vCPUs (AMD EPYC).", "HSE06 band edges of Mg₄Ta₂O₉, at listed points and over the zone, in our DFT code (30 atoms): 21 s on 16 vCPUs (AMD EPYC)."]}